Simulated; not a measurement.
{"material": "P4₂/mnm RuO₂(110) on R-3m SrNiF₆(11-20)", "family": "metals on semiconductors and insulators", "design": {"substrate": "SrNiF6", "film": "RuO2", "fit": 1}, "method": "One abrupt interface between two stoichiometric slabs in vacuum, at 0 K, with the film strained to the substrate. Indices are on the axes of each space group's standard setting. Each crystal was relaxed beforehand in r²SCAN+rVV10 in VASP. The learned potential PET-MAD ranked its faces and endings, and with D3 chose the arrangement, and but for magnetic metals and some other magnets set the film's thinning and inner displacements and each slab's far face, which DFT holds as they are. r²SCAN+rVV10 in our DFT code (PAW, 480 eV, dipole correction) relaxed up to 6 Å on each side of the interface, and the same atoms of each slab alone, for up to three pairs of endings. The values are those of the pair with the highest work of separation less the cost of its two cuts, which is the potential's less what the bare slabs gain in DFT. Band edges are those of the unstrained bulk crystals in HSE06, plus any spin–orbit shift from r²SCAN in VASP, lined up by the atoms' potentials in each slab's middle, and followed to the interface along any field there.", "check_against_measurements": {"summary": "The barriers were compared with published measurements on 249 pairs, whatever face was measured and with a pair's two barriers related by its measured gap, and were 0.45 eV off for electrons and 0.53 for holes (root mean square), with the largest misses on wide gaps. Their differences between two substrates under one metal beat predicting none, though for electrons only narrowly without the gaps of over 5 eV, but those between two metals on one substrate didn't: they were 0.44 eV off against 0.38, though 70% of those measured at 0.2 eV or more had the right sign. The works were compared with those of 62 pairs, mostly from liquid drops on ceramics or glass and then raised by 28% (the median by which the solid metals' calculated surface energies exceed their liquids' measured surface tensions), and were 0.76 J/m² too high on average, most of all on nitrides, SiC and diamond, and their differences were worse than predicting none (1.04 against 0.54 J/m²). The dipole is unchecked. Where two metals' barriers were calculated to differ by 0.65 eV or more, the measured difference was typically a third of that, so a ranking of metals is the calculation's, and may not hold in real contacts. The 25 electron barriers that were calculated at 0.6 eV or less, with 1.5 eV or more for holes, were 0.5 eV too low on average. About a fifth of the library was added after this comparison: most of its magnets, ordered alloys and semimetals, every crystal of over 24 atoms, and those with Pr, Nd or a noble gas. Eleven electron barriers with those metals, seven of them Cr's, were then 0.77 eV off, or 0.43 without Cr on BN, which was 2.2 eV too low. Three more were stopped unfinished.", "properties": {"electron barrier": {"bar": "missed, with an error in a change of substrate of 0.63 eV, against a bar of 0.40 and 1.31 for predicting no change", "least_change_taken_as_resolved": "0.65 eV"}, "hole barrier": {"bar": "missed, with an error in a change of substrate of 0.80 eV, against a bar of 0.40 and 1.71 for predicting no change", "least_change_taken_as_resolved": "0.8 eV"}}, "failed": {"a barrier's change between two metals on one substrate": "an error of 0.44 eV, against a bar of 0.40 and 0.38 for predicting no change", "work of separation": "an error in a change of 1.04 J/m², against a bar of 0.45 and 0.54 for predicting no change"}}, "known_limit": "Against measurements of liquid metals on crystals with a gap, this method's works of separation did worse than predicting no change. They are those of ideal, clean faces, and can be many times the measured ones, above all on diamond, SiC and nitrides.", "warnings": ["Nothing tests how far the two crystals would react in time, or whether this interface could be grown. Other faces, endings or oxygen contents can give very different values."], "caution": "Some of these results are doubtful; see the notes after them.", "substrate": {"formula": "SrNiF6", "space_group": "R-3m", "lattice_lengths_A": [7.042, 7.042, 6.602], "face": "(11-20)", "cells_in_the_ending": 1, "outer_planes_before_relaxing": "F₂, SrNiF₂ at 1.2 Å, F₂ at 2.5 Å", "on_the_relaxed_bare_face": "each element's outermost atom lies at a depth of 0.0 Å for F, 1.2 Å for Ni and 1.4 Å for Sr", "hse06_gap_eV": 3.84, "r2scan_rvv10_gap_without_spin_orbit_coupling_eV": 2.03, "spin_orbit_coupling_included": true, "bare_ionisation_energy_eV": 10.81, "bare_electron_affinity_eV": 6.98}, "film": {"formula": "RuO2", "space_group": "P4_2/mnm", "lattice_lengths_A": [4.469, 4.469, 3.11], "face": "(110)", "cells_in_the_ending": 1, "outer_planes_before_relaxing": "O, Ru₂O₂ at 1.2 Å, O at 2.5 Å", "on_the_relaxed_bare_face": "each element's outermost atom lies at a depth of 0.0 Å for O and 1.1 Å for Ru", "note": "The lattice lengths are the unstrained crystal's, and the bare levels the strained film's.", "bare_work_function_eV": 5.51}, "fit": "4 cells of RuO₂(110) on 3 of SrNiF₆(11-20), with [1-10] along [0001], in 80.5 Å² and 240 atoms; the film is strained by +4.5% and −2.0% in the plane and +0.6% along its normal", "values": {"electron_barrier_eV": 0.55, "hole_barrier_eV": 3.29, "work_of_separation_J_per_m2": 0.72, "shortest_distance_across_A": 2.05, "interface_dipole_eV": -2.02}, "standard_errors": {"electron_barrier_eV": 0.2, "hole_barrier_eV": 0.2, "interface_dipole_eV": 0.2}, "definitions": {"electron_barrier_eV": "The substrate's conduction edge less the Fermi level.", "hole_barrier_eV": "The Fermi level less the substrate's valence edge.", "work_of_separation_J_per_m2": "The energy to part the interface into two relaxed slabs, with the film still strained.", "shortest_distance_across_A": "The shortest distance between an atom of the substrate and one of the film.", "interface_dipole_eV": "How far joining raises the film's levels against the substrate's, from where a common vacuum level puts them.", "standard_errors": "Rough allowances for tied endings, a field in a slab, charge in r²SCAN's bands or a semimetal's gap on the k-mesh. They aren't statistical, and leave out the method's own error."}, "search": ["the learned potential PET-MAD, with D3's dispersion, relaxed 32 placings, and has a work of separation of 0.83 J/m² for this one", "SrNiF₆ ends, before relaxing and in one cell of its face, in F₂, SrNiF₂ at 1.2 Å, F₂ at 2.5 Å", "RuO₂ ends, before relaxing and in one cell of its face, in O, Ru₂O₂ at 1.2 Å, O at 2.5 Å"], "other_endings": [], "bonding": "shortest distance across 2.05 Å (Ru–F, the film's atom first); contacts within 1.17 times their covalent radii and 0.7 Å of both atoms' shortest: Ru–F 2.5 per nm² at 2.05 Å, O–Sr 2.5 per nm² at 3.03–3.05 Å", "structure": {"cell_A": [[3.142, 5.806, 0.0], [-10.727, 5.806, 0.0], [0.0, 0.0, 48.0]], "symbols": "F F Sr Ni F F F F F F Sr Ni F F F F F F Sr Ni F F F F F F Sr Ni F F F F F F Sr Ni F F F F F F Sr Ni F F F F F F Sr Ni F F F F F F Sr Ni F F F F F F Sr Ni F F F F F F Sr Ni F F F F F F Sr Ni F F F F F F Sr Ni F F F F F F Sr Ni F F F F F F Sr Ni F F F F F F Sr Ni F F F F F F Sr Ni F F F F F F Sr Ni F F F F F F Sr Ni F F F F O Ru Ru O O O O Ru Ru O O O O Ru Ru O O O O Ru Ru O O O O Ru Ru O O O O Ru Ru O O O O Ru Ru O O O O Ru Ru O O O O Ru Ru O O O O Ru Ru O O O O Ru Ru O O O O Ru Ru O O O O Ru Ru O O O O Ru Ru O O O O Ru Ru O O O O Ru Ru O O O", "substrate_atoms": 144, "positions_from_the_learned_potential_A": [[-2.72, 6.51, 7.16], [-6.38, 10.93, 7.18], [-6.85, 8.72, 8.57], [-8.42, 5.81, 8.37], [-7.6, 4.23, 8.34], [-4.61, 7.4, 8.36], [-9.5, 5.17, 9.65], [-2.68, 6.44, 9.63], [-3.42, 9.33, 10.78], [-5.66, 8.11, 10.78], [-0.01, 0.0, 11.97], [-4.53, 8.71, 12.02], [-3.79, 7.1, 12.0], [-5.28, 10.32, 12.01], [-5.67, 8.1, 13.24], [-3.4, 9.32, 13.24], [-2.66, 6.41, 14.3], [-9.55, 5.2, 14.3], [-6.84, 8.71, 15.53], [-8.42, 5.81, 15.53], [-7.68, 4.19, 15.53], [-4.53, 7.42, 15.53], [-9.55, 5.2, 16.76], [-2.66, 6.41, 16.76], [-3.4, 9.32, 17.82], [-5.67, 8.1, 17.82], [-7.58, 11.61, 19.05], [-4.53, 8.71, 19.05], [-3.8, 7.09, 19.05], [-5.27, 10.33, 19.05], [-5.67, 8.1, 20.28], [-3.4, 9.32, 20.28], [-2.66, 6.41, 21.34], [-9.55, 5.2, 21.34], [-6.86, 8.73, 22.46], [-8.39, 5.81, 22.57], [-7.62, 4.2, 22.62], [-4.56, 7.4, 22.61], [-9.49, 5.18, 23.82], [-2.7, 6.45, 23.84], [-6.37, 3.7, 25.44], [-5.43, 8.35, 25.03], [-6.01, 6.04, 25.89], [-4.51, 8.85, 26.48], [-3.76, 7.2, 26.52], [-8.38, 4.69, 26.54], [-5.83, 8.22, 27.45], [-6.65, 3.62, 28.04], [-7.34, 6.51, 7.16], [-0.28, 5.13, 7.18], [-0.74, 2.91, 8.57], [0.83, 5.81, 8.37], [1.64, 4.23, 8.34], [-9.23, 7.4, 8.36], [-0.26, 5.17, 9.65], [-7.31, 6.44, 9.63], [-8.05, 9.33, 10.78], [0.45, 2.3, 10.78], [-1.49, 5.81, 11.97], [1.57, 2.91, 12.02], [-8.41, 7.1, 12.0], [0.82, 4.51, 12.01], [0.44, 2.3, 13.24], [-8.02, 9.32, 13.24], [-7.28, 6.41, 14.3], [-0.3, 5.2, 14.3], [-0.74, 2.9, 15.53], [0.83, 5.81, 15.53], [1.57, 4.19, 15.53], [-9.15, 7.42, 15.53], [-0.3, 5.2, 16.76], [-7.28, 6.41, 16.76], [-8.02, 9.32, 17.82], [0.44, 2.3, 17.82], [-1.48, 5.81, 19.05], [-9.16, 8.71, 19.05], [-8.42, 7.09, 19.05], [0.84, 4.52, 19.05], [0.44, 2.3, 20.28], [-8.02, 9.32, 20.28], [-7.28, 6.41, 21.34], [-0.3, 5.2, 21.34], [-0.73, 2.87, 22.46], [0.81, 5.8, 22.57], [1.57, 4.2, 22.55], [-9.16, 7.41, 22.56], [-0.33, 5.14, 23.78], [-7.25, 6.46, 23.78], [-8.1, 9.39, 24.84], [0.5, 2.21, 24.85], [-7.58, 11.6, 25.85], [-9.16, 8.7, 26.1], [-8.18, 7.21, 26.12], [0.6, 4.39, 26.14], [0.56, 2.01, 27.3], [-8.13, 9.58, 27.29], [-1.24, 0.7, 7.16], [-4.9, 5.13, 7.18], [-5.37, 2.91, 8.57], [-3.79, 5.81, 8.37], [-2.98, 4.23, 8.34], [0.01, 7.4, 8.36], [-4.88, 5.17, 9.65], [1.94, 6.44, 9.63], [-1.94, 3.53, 10.78], [-4.18, 2.3, 10.78], [-6.11, 5.81, 11.97], [-3.05, 2.91, 12.02], [-2.31, 1.3, 12.0], [-3.8, 4.51, 12.01], [-4.19, 2.3, 13.24], [-1.92, 3.51, 13.24], [1.96, 6.41, 14.3], [-4.93, 5.2, 14.3], [-2.22, 8.71, 15.53], [-3.79, 5.81, 15.53], [-3.06, 4.19, 15.53], [0.1, 7.42, 15.53], [-4.93, 5.2, 16.76], [1.96, 6.41, 16.76], [-1.92, 3.51, 17.82], [-4.19, 2.3, 17.82], [-6.1, 5.81, 19.05], [-3.05, 2.9, 19.05], [-2.32, 1.28, 19.05], [-3.79, 4.52, 19.05], [-4.19, 2.3, 20.28], [-1.92, 3.51, 20.28], [1.96, 6.41, 21.34], [-4.93, 5.2, 21.34], [-2.22, 8.71, 22.46], [-3.79, 5.8, 22.58], [-3.02, 4.2, 22.61], [0.04, 7.41, 22.63], [-4.88, 5.16, 23.85], [1.92, 6.42, 23.82], [-2.17, 3.27, 25.02], [-1.22, 7.91, 25.44], [-1.58, 5.56, 25.9], [-3.07, 2.74, 26.48], [0.81, 6.91, 26.51], [-3.82, 4.39, 26.54], [-0.91, 7.95, 28.04], [-1.74, 3.37, 27.43], [1.81, 6.52, 40.84], [0.25, 3.61, 39.56], [0.48, 7.25, 39.74], [-1.7, 3.23, 39.72], [-0.49, 5.45, 39.72], [1.82, 6.51, 38.44], [0.25, 3.61, 37.7], [1.82, 6.51, 36.49], [-1.09, 4.34, 36.46], [-0.14, 6.1, 36.48], [-2.05, 2.57, 36.48], [0.25, 3.61, 35.23], [1.82, 6.51, 34.54], [0.24, 3.61, 33.29], [0.46, 7.25, 33.3], [-1.71, 3.2, 33.3], [-0.48, 5.47, 33.3], [1.82, 6.52, 32.08], [0.26, 3.61, 31.38], [-1.32, 0.72, 30.23], [-1.09, 4.36, 30.06], [-0.1, 6.15, 30.08], [-2.04, 2.56, 30.09], [0.29, 3.71, 29.03], [-0.87, 7.97, 40.84], [-2.43, 5.07, 39.56], [-2.21, 8.7, 39.74], [-4.38, 4.68, 39.72], [-3.17, 6.9, 39.72], [-0.86, 7.97, 38.44], [-2.43, 5.06, 37.7], [-0.86, 7.97, 36.49], [-3.77, 5.79, 36.46], [-2.82, 7.56, 36.48], [-4.73, 4.02, 36.48], [-2.43, 5.06, 35.23], [-0.86, 7.96, 34.54], [-2.44, 5.06, 33.29], [-2.2, 8.69, 33.28], [-4.39, 4.65, 33.3], [-3.16, 6.92, 33.3], [-0.87, 7.97, 32.02], [-2.43, 5.06, 31.37], [-4.0, 2.18, 30.09], [-3.78, 5.79, 30.05], [-2.82, 7.58, 30.07], [-4.73, 4.0, 30.06], [-2.38, 5.2, 28.97], [-3.55, 9.42, 40.84], [-5.12, 6.52, 39.56], [-4.89, 10.15, 39.74], [-7.06, 6.13, 39.72], [-5.85, 8.36, 39.72], [-3.54, 9.42, 38.44], [-5.12, 6.51, 37.7], [-3.54, 9.42, 36.49], [-6.46, 7.24, 36.46], [-5.5, 9.01, 36.48], [-7.41, 5.47, 36.48], [-5.12, 6.51, 35.23], [-3.55, 9.41, 34.54], [-5.11, 6.51, 33.29], [-4.87, 10.14, 33.3], [-7.07, 6.1, 33.3], [-5.84, 8.37, 33.3], [-3.54, 9.42, 32.02], [-5.12, 6.51, 31.37], [-3.56, 9.4, 30.09], [-6.46, 7.23, 30.07], [-5.51, 9.02, 30.1], [-7.45, 5.43, 30.08], [-5.18, 6.39, 28.98], [-6.23, 10.87, 40.84], [-7.8, 7.97, 39.56], [-7.57, 11.6, 39.74], [-9.74, 7.58, 39.72], [-8.53, 9.81, 39.72], [-6.23, 10.87, 38.44], [-7.8, 7.97, 37.7], [-6.23, 10.87, 36.49], [-9.14, 8.69, 36.46], [-8.18, 10.46, 36.48], [-10.09, 6.92, 36.48], [-7.8, 7.96, 35.23], [-6.23, 10.87, 34.54], [-7.8, 7.96, 33.3], [-7.57, 11.59, 33.32], [-9.75, 7.56, 33.31], [-8.52, 9.82, 33.31], [-6.23, 10.87, 32.08], [-7.8, 7.97, 31.38], [-6.23, 10.86, 30.22], [-9.14, 8.7, 30.06], [-8.16, 10.49, 30.08], [-10.12, 6.89, 30.08], [-7.85, 7.87, 29.03]], "relaxed_positions_A": [[-2.72, 6.51, 7.16], [-6.38, 10.93, 7.18], [-6.85, 8.72, 8.57], [-8.42, 5.81, 8.37], [-7.6, 4.23, 8.34], [-4.61, 7.4, 8.36], [-9.5, 5.17, 9.65], [-2.68, 6.44, 9.63], [-3.42, 9.33, 10.78], [-5.66, 8.11, 10.78], [-0.01, 0.0, 11.97], [-4.53, 8.71, 12.02], [-3.79, 7.1, 12.0], [-5.28, 10.32, 12.01], [-5.67, 8.1, 13.24], [-3.4, 9.32, 13.24], [-2.66, 6.41, 14.3], [-9.55, 5.2, 14.3], [-6.84, 8.71, 15.53], [-8.42, 5.81, 15.53], [-7.68, 4.19, 15.53], [-4.53, 7.42, 15.53], [-9.55, 5.2, 16.76], [-2.66, 6.41, 16.76], [-3.4, 9.32, 17.82], [-5.67, 8.1, 17.82], [-7.58, 11.61, 19.05], [-4.53, 8.71, 19.05], [-3.8, 7.09, 19.05], [-5.27, 10.33, 19.05], [-5.67, 8.1, 20.28], [-3.4, 9.32, 20.28], [-2.66, 6.41, 21.34], [-9.55, 5.2, 21.34], [-6.83, 8.72, 22.55], [-8.39, 5.81, 22.57], [-7.63, 4.2, 22.61], [-4.54, 7.42, 22.59], [-9.5, 5.18, 23.81], [-2.69, 6.43, 23.84], [-6.39, 3.7, 25.37], [-5.47, 8.3, 24.98], [-5.98, 6.02, 25.98], [-4.51, 8.86, 26.44], [-3.76, 7.2, 26.49], [-8.39, 4.7, 26.49], [-5.82, 8.23, 27.41], [-6.65, 3.65, 28.02], [-7.34, 6.51, 7.16], [-0.28, 5.13, 7.18], [-0.74, 2.91, 8.57], [0.83, 5.81, 8.37], [1.64, 4.23, 8.34], [-9.23, 7.4, 8.36], [-0.26, 5.17, 9.65], [-7.31, 6.44, 9.63], [-8.05, 9.33, 10.78], [0.45, 2.3, 10.78], [-1.49, 5.81, 11.97], [1.57, 2.91, 12.02], [-8.41, 7.1, 12.0], [0.82, 4.51, 12.01], [0.44, 2.3, 13.24], [-8.02, 9.32, 13.24], [-7.28, 6.41, 14.3], [-0.3, 5.2, 14.3], [-0.74, 2.9, 15.53], [0.83, 5.81, 15.53], [1.57, 4.19, 15.53], [-9.15, 7.42, 15.53], [-0.3, 5.2, 16.76], [-7.28, 6.41, 16.76], [-8.02, 9.32, 17.82], [0.44, 2.3, 17.82], [-1.48, 5.81, 19.05], [-9.16, 8.71, 19.05], [-8.42, 7.09, 19.05], [0.84, 4.52, 19.05], [0.44, 2.3, 20.28], [-8.02, 9.32, 20.28], [-7.28, 6.41, 21.34], [-0.3, 5.2, 21.34], [-0.75, 2.89, 22.55], [0.81, 5.8, 22.57], [1.56, 4.19, 22.55], [-9.14, 7.41, 22.55], [-0.34, 5.15, 23.78], [-7.24, 6.46, 23.78], [-8.1, 9.4, 24.82], [0.51, 2.2, 24.83], [-7.58, 11.6, 25.85], [-9.15, 8.7, 26.08], [-8.19, 7.21, 26.09], [0.61, 4.38, 26.1], [0.55, 2.02, 27.26], [-8.13, 9.57, 27.26], [-1.24, 0.7, 7.16], [-4.9, 5.13, 7.18], [-5.37, 2.91, 8.57], [-3.79, 5.81, 8.37], [-2.98, 4.23, 8.34], [0.01, 7.4, 8.36], [-4.88, 5.17, 9.65], [1.94, 6.44, 9.63], [-1.94, 3.53, 10.78], [-4.18, 2.3, 10.78], [-6.11, 5.81, 11.97], [-3.05, 2.91, 12.02], [-2.31, 1.3, 12.0], [-3.8, 4.51, 12.01], [-4.19, 2.3, 13.24], [-1.92, 3.51, 13.24], [1.96, 6.41, 14.3], [-4.93, 5.2, 14.3], [-2.22, 8.71, 15.53], [-3.79, 5.81, 15.53], [-3.06, 4.19, 15.53], [0.1, 7.42, 15.53], [-4.93, 5.2, 16.76], [1.96, 6.41, 16.76], [-1.92, 3.51, 17.82], [-4.19, 2.3, 17.82], [-6.1, 5.81, 19.05], [-3.05, 2.9, 19.05], [-2.32, 1.28, 19.05], [-3.79, 4.52, 19.05], [-4.19, 2.3, 20.28], [-1.92, 3.51, 20.28], [1.96, 6.41, 21.34], [-4.93, 5.2, 21.34], [-2.22, 8.71, 22.58], [-3.79, 5.8, 22.58], [-3.04, 4.19, 22.59], [0.05, 7.41, 22.61], [-4.89, 5.17, 23.84], [1.92, 6.42, 23.81], [-2.11, 3.31, 24.97], [-1.19, 7.91, 25.37], [-1.6, 5.58, 25.99], [-3.06, 2.74, 26.43], [0.82, 6.89, 26.48], [-3.82, 4.39, 26.5], [-0.91, 7.93, 28.02], [-1.75, 3.36, 27.41], [1.81, 6.52, 40.78], [0.24, 3.62, 39.5], [0.47, 7.25, 39.68], [-1.7, 3.23, 39.66], [-0.49, 5.46, 39.66], [1.82, 6.52, 38.38], [0.24, 3.62, 37.64], [1.82, 6.52, 36.44], [-1.1, 4.34, 36.4], [-0.14, 6.11, 36.42], [-2.05, 2.57, 36.42], [0.24, 3.61, 35.17], [1.82, 6.52, 34.48], [0.24, 3.61, 33.23], [0.46, 7.25, 33.25], [-1.72, 3.2, 33.25], [-0.48, 5.48, 33.24], [1.81, 6.52, 32.03], [0.25, 3.61, 31.33], [-1.33, 0.74, 30.19], [-1.1, 4.38, 30.01], [-0.11, 6.16, 30.03], [-2.05, 2.59, 30.06], [0.29, 3.72, 28.99], [-0.87, 7.98, 40.78], [-2.44, 5.07, 39.5], [-2.21, 8.7, 39.68], [-4.38, 4.68, 39.66], [-3.17, 6.91, 39.66], [-0.86, 7.97, 38.38], [-2.44, 5.07, 37.64], [-0.87, 7.97, 36.44], [-3.78, 5.79, 36.4], [-2.82, 7.56, 36.42], [-4.73, 4.02, 36.42], [-2.44, 5.07, 35.17], [-0.87, 7.97, 34.48], [-2.44, 5.06, 33.23], [-2.21, 8.69, 33.23], [-4.4, 4.65, 33.24], [-3.16, 6.94, 33.24], [-0.87, 7.97, 31.97], [-2.43, 5.07, 31.32], [-3.99, 2.19, 30.07], [-3.78, 5.79, 29.99], [-2.82, 7.58, 30.03], [-4.74, 4.01, 30.03], [-2.37, 5.22, 28.89], [-3.55, 9.43, 40.78], [-5.12, 6.52, 39.5], [-4.89, 10.15, 39.68], [-7.06, 6.13, 39.66], [-5.86, 8.36, 39.66], [-3.55, 9.42, 38.38], [-5.12, 6.52, 37.64], [-3.55, 9.42, 36.44], [-6.46, 7.24, 36.4], [-5.5, 9.01, 36.42], [-7.42, 5.47, 36.42], [-5.12, 6.52, 35.17], [-3.55, 9.42, 34.48], [-5.11, 6.52, 33.23], [-4.87, 10.14, 33.25], [-7.07, 6.1, 33.24], [-5.84, 8.38, 33.24], [-3.54, 9.42, 31.97], [-5.13, 6.51, 31.32], [-3.56, 9.39, 30.07], [-6.46, 7.2, 30.01], [-5.51, 8.99, 30.07], [-7.45, 5.42, 30.03], [-5.18, 6.37, 28.91], [-6.23, 10.88, 40.78], [-7.8, 7.97, 39.5], [-7.57, 11.6, 39.68], [-9.74, 7.59, 39.66], [-8.54, 9.81, 39.66], [-6.23, 10.87, 38.38], [-7.8, 7.97, 37.64], [-6.23, 10.87, 36.44], [-9.14, 8.69, 36.4], [-8.18, 10.46, 36.42], [-10.1, 6.93, 36.42], [-7.8, 7.97, 35.17], [-6.23, 10.87, 34.48], [-7.8, 7.97, 33.23], [-7.57, 11.6, 33.26], [-9.76, 7.55, 33.25], [-8.53, 9.84, 33.25], [-6.23, 10.87, 32.03], [-7.81, 7.97, 31.34], [-6.23, 10.85, 30.19], [-9.14, 8.69, 30.01], [-8.17, 10.49, 30.05], [-10.12, 6.89, 30.05], [-7.85, 7.86, 28.99]], "largest_force_eV_per_A": 0.077}, "notes_on_the_results": {"warnings": ["The Fermi level has reached r²SCAN's own conduction band, whose carriers hold it back, so the barriers are less sure. The edges are read just behind the relaxed atoms."]}, "run_times": ["structure search with the learned potential PET-MAD and D3 (240 atoms): 564 s on 16 vCPUs (AMD EPYC).", "r²SCAN+rVV10 potentials and edges of a bulk crystal in our DFT code (8 atoms): 7 s on 16 vCPUs (AMD EPYC).", "HSE06 band edges of a bulk crystal in our DFT code (8 atoms): 7 s on 16 vCPUs (AMD EPYC).", "r²SCAN+rVV10 relaxation of a slab in our DFT code, 3 runs (96 to 240 atoms): 130 to 1,451 s each on 16 vCPUs (Intel Xeon).", "r²SCAN+rVV10 single point of a slab in our DFT code (240 atoms): 980 s on 60 vCPUs (Intel Xeon).", "r²SCAN+rVV10 single point of a slab in our DFT code, 2 runs (96 to 144 atoms): 85 to 212 s each on 16 vCPUs (AMD EPYC, Intel Xeon)."]}